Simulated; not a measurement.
{"formula": "Fr2Mn3S4", "space_group": "Ibam", "property": "magnetic ground state among collinear orders", "method": {"name": "r²SCAN+rVV10", "program": "dft", "known_error": "On insulators without a U in our tests, it told rightly whether a magnet has a net moment or is an antiferromagnet in 124 of 135, missed measured ordered moments by 0.4 μB on average, and gave an order to 9 of 22 that really have none."}, "notes": ["The moments are spins alone, and a site's is that within a sphere whose radius is about 0.4 of its atom's shortest bond.", "A label such as Mn1 counts that element's sites, in the structure's order.", "The values with spin–orbit coupling rest on a further run, with no atom moved and the spins started along c. All the others leave it out.", "Nearly all the compounds of Fr from which the hull is built are copies of like elements' compounds, so a missing competing phase is likelier than usual.", "Without a U, the gap in r²SCAN+rVV10 of a compound with moments on an open d shell can be several times too narrow."], "caution": "Some of these results are doubtful; see the notes after them.", "values": {"magnetic_order": "antiferromagnetic", "kind_of_order_is_decided_in_this_method": true, "net_moment_μB_per_formula_unit": 0.0, "site_moments_μB": {"Mn1": [4.12, -4.12], "Mn2": [3.98, -3.98]}, "with_spin_orbit": {"sizes_of_spin_moments_μB": {"Mn": {"from": 3.98, "to": 4.11}}}, "without_it_on_the_same_k_points": {"sizes_of_spin_moments_μB": {"Mn": {"from": 3.98, "to": 4.12}}}, "list_of_orders": [{"order": "the ground state's order (spins opposed in all of the Mn2–Mn2 pairs at 2.93 Å, all of the Mn1–Mn2 pairs at 3.00 Å and all of the Mn1–Mn1 pairs at 7.15 Å)", "energy_meV_per_magnetic_atom": -352}, {"order": "spins opposed in all of the Mn2–Mn2 pairs at 2.93 Å, all of the Mn1–Mn2 pairs at 3.00 Å and none of the Mn1–Mn1 pairs at 7.15 Å", "energy_meV_per_magnetic_atom": -351}, {"order": "spins opposed in all of the Mn2–Mn2 pairs at 2.93 Å, half of the Mn1–Mn2 pairs at 3.00 Å and none of the Mn1–Mn1 pairs at 7.15 Å", "energy_meV_per_magnetic_atom": -315}, {"order": "parallel spins", "energy_meV_per_magnetic_atom": 0}]}, "structure": {"cell": {"a": 5.844, "b": 11.468, "c": 14.295}, "sites": [["Fr", "8j", 0.2356, 0.3792, 0], ["Mn", "4a", 0, 0, 0.25], ["Mn", "8g", 0, 0.2619, 0.25], ["S", "16k", 0.2264, 0.1329, 0.157]], "relaxed_in": "r²SCAN+rVV10", "starting_structure": "a guess, made by putting other elements into another crystal's structure, with its cell estimated from like compounds, by learned potentials and a fit to DFT's volumes"}, "ground_state": {"method": "r²SCAN+rVV10", "program": "dft", "energy_above_hull_meV_per_atom": 0}, "notes_on_the_results": {"notes": ["By their coarse meshes of k-points, the list's energies can be several meV off.", "Spins are opposed in all of the Mn2–Mn2 pairs at 2.93 Å and in all of the Mn1–Mn2 pairs at 3.00 Å.", "This is the lowest state found from 32 collinear starts. The list's distances and energies, per Mn, are from rougher runs with fewer k-points, on one structure close to the final one. With the two compared states relaxed and with the full k-points, this state lies 280 meV per Mn below parallel spins. The list leaves out further states, from −279 up."]}}